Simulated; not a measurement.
{"property": "segregation of a dopant, solute or vacancy to a planar fault", "host": "GaAs", "host_structure": "zinc-blende", "fault": "coherent twin boundary on (1 1 1)", "guest": "Cd on a site of Ga, at a charge of −1", "series": ["Guests on sites of Ga at the coherent twin boundary on (1 1 1) in zinc-blende GaAs"], "definition": "A segregation energy is that of the cell with the guest at a site, less that with it at the reference, 7.8 Å from the fault's middle. A negative one means that the fault binds the guest. The twin is a rotated one, which keeps the crystal's polarity. The cell has a uniform background of opposite charge, and no free carriers. The record is for this charge alone, which needn't be the stable one. The fault is polar: in r²SCAN an electron's potential energy steps by +0.001 eV across it, as the height rises towards the cation face. So a negative guest lies 0.001 eV higher anywhere above the fault, until free carriers screen the step. Its energies are shifted to count from the crystal on the other side, with the repeated cell's own field taken out. Every method takes r²SCAN's step, so they agree more than they otherwise would. ", "method": "r²SCAN in VASP 6.6.1, with plane waves and PAW, in a fixed periodic cell of 240 sites, in which the faults lie 16 Å apart and the guest 13.9 Å from its images. The learned potential PET-MAD, which knows no charge, relaxed 20 starts, with the guest or its neighbours pushed off each site. r²SCAN relaxed every atom, from each ideal site, shaken and without symmetry. It took the PAW files As, Ga and Cd, and our own optimiser moved the atoms. Any Bader charges are critic2's, on VASP's grid, and any moments are within the PAW spheres. The plane waves had a cutoff of 350 eV, with Gaussian smearing of 0.01 eV, and energies are taken to zero width. The k-mesh was 2×2×1, shifted off Γ. Each final structure was run with and without spin, unless it had closed shells and a gap of over 0.4 eV, and the lower state kept. HSE06 and PBEsol repeated the main sites as single points on r²SCAN's structures, at 350 and 350 eV. The structures were scaled by 1.002 for PBEsol, which brings the pure host to that functional's own volume. HSE06 began from r²SCAN's spin, at the one k-point (¼, ¼, ¼) and with a coarser grid for the orbitals, and its energies add r²SCAN's change from those to its own mesh and grid. There is no spin–orbit coupling, and no vibration or temperature. Neighbours are listed out to 3.00 Å, or to 1.22 times the nearest one's distance if that is more. The clean fault's and the perfect crystal's values are from smaller cells, with their own meshes and cutoffs. VASP's warning BRMIX is harmless where it comes from starting a charged cell with neutral atoms' densities.", "known_errors": "No segregation energy has been checked against a measurement. Wider or longer cells moved ten guests' energies by 0.003 eV (3%) on average, and at most by 0.019. A search with about three times the starts, and harder shakes, changed one of 32 cases drawn at random by over 0.01 eV: an interstitial H, by 0.08. None of those guests had a lone pair. Any checks and tests that are quoted were made in another program, our DFT code, on like cells. On 33 cases in semiconductors, the two programs' segregation energies differed on average by 0.005 eV (2%) in r²SCAN and 0.004 (2%) in HSE06, and at most by 0.04 of 1.5 eV.", "segregation_energy_on_the_site_nearest_the_fault's_middle_eV": {"r2SCAN": -0.026, "HSE06": -0.025, "PBEsol": -0.018}, "agreement": "The methods agree on the sign. They span 0.008, or 35% of their mean size.", "sites": [{"height_ang": -1.23, "segregation_energy_eV": {"r2SCAN": -0.026, "HSE06": -0.025, "PBEsol": -0.018}, "r2SCAN": {"without_the_guest": {"stacking": "hexagonal", "neighbours_ang": "3 As at 2.458, 1 As at 2.469"}, "neighbours_ang": "3 As at 2.581, 1 As at 2.588", "move_off_the_site_ang": 0.01, "bader_charge_e": 0.5, "gap_on_a_mesh_that_misses_the_band_edges_eV": 1.57}}, {"height_ang": 2.05, "segregation_energy_eV": {"r2SCAN": -0.005, "HSE06": -0.004, "PBEsol": 0.001}, "r2SCAN": {"without_the_guest": {"stacking": "cubic", "neighbours_ang": "4 As at 2.455"}, "neighbours_ang": "4 As at 2.583", "move_off_the_site_ang": 0.0, "bader_charge_e": 0.5, "gap_on_a_mesh_that_misses_the_band_edges_eV": 1.56}}, {"height_ang": -4.51, "segregation_energy_eV": {"r2SCAN": 0.002}, "r2SCAN": {"without_the_guest": {"stacking": "cubic", "neighbours_ang": "4 As at 2.456"}, "neighbours_ang": "4 As at 2.576", "move_off_the_site_ang": 0.01, "bader_charge_e": 0.5, "gap_on_a_mesh_that_misses_the_band_edges_eV": 1.6}}, {"height_ang": 5.33, "segregation_energy_eV": {"r2SCAN": 0.003}, "r2SCAN": {"without_the_guest": {"stacking": "cubic", "neighbours_ang": "4 As at 2.456"}, "neighbours_ang": "4 As at 2.578", "move_off_the_site_ang": 0.0, "bader_charge_e": 0.5, "gap_on_a_mesh_that_misses_the_band_edges_eV": 1.59}}, {"height_ang": -7.79, "role": "the reference", "stands_at_eV": 0.0, "r2SCAN": {"without_the_guest": {"stacking": "cubic", "neighbours_ang": "4 As at 2.456"}, "neighbours_ang": "4 As at 2.578", "move_off_the_site_ang": 0.0, "bader_charge_e": 0.5, "gap_on_a_mesh_that_misses_the_band_edges_eV": 1.6}}], "clean_fault_r2SCAN": {"energy_mJ_per_m2": 24.1, "expansion_along_the_normal_ang": 0.014, "volume_for_each_site_ang3": 22.83}, "perfect_crystal_r2SCAN": {"space_group": "F-43m (216)", "unstrained_cell_to_which_the_indices_refer": {"a_ang": 5.672, "b_ang": 5.672, "c_ang": 5.672, "alpha": 90.0, "beta": 90.0, "gamma": 90.0}, "bulk_modulus_at_fixed_shape_and_sites_GPa": 74, "unstrained_gap_on_its_own_denser_mesh_eV": 0.98}, "structures_r2SCAN": {"about": "The atoms are those nearest the guest, in Å from it, with z along the fault's normal.", "cell_ang": [[12.032, -6.947, 0.0], [0.0, 13.893, 0.0], [0.0, 0.0, 32.775]], "at_a_height_of_-1.23_ang": ["Cd 0.000 0.000 0.000", "As 2.100 1.213 -0.882", "As 0.000 -2.426 -0.881", "As -2.102 1.213 -0.881", "As -0.001 0.000 2.588", "Ga 4.031 0.031 -0.038", "Ga 1.990 -3.506 -0.038", "Ga 2.042 3.477 -0.038", "Ga -1.990 -3.507 -0.037", "Ga -2.042 3.477 -0.038", "Ga 1.999 1.154 3.307", "Ga -4.032 0.030 -0.038", "Ga -0.001 -2.310 3.308", "Ga -2.001 1.154 3.308", "Ga -0.001 -2.352 -3.296", "Ga 2.036 1.177 -3.297", "Ga -2.039 1.176 -3.295"], "at_the_reference": ["Cd 0.000 0.000 0.000", "As 2.102 1.214 -0.864", "As -0.001 -2.428 -0.864", "As -2.103 1.213 -0.865", "As 0.000 0.000 2.580", "Ga 1.998 -1.153 3.301", "Ga -1.998 -1.153 3.302", "Ga 0.000 2.307 3.302", "Ga 2.038 3.478 -0.025", "Ga 4.031 0.027 -0.025", "Ga 1.991 -3.504 -0.025", "Ga -2.039 3.477 -0.025", "Ga -1.993 -3.505 -0.025", "Ga -4.032 0.027 -0.025", "Ga 2.037 1.176 -3.280", "Ga -0.001 -2.354 -3.280", "Ga -2.039 1.176 -3.280"]}, "run_times": ["r²SCAN relaxation of the perfect crystal, in VASP (2 atoms): 119 s on 16 vCPUs (AMD EPYC).", "r²SCAN relaxation of a fault, with single points of it and of the perfect crystal, in VASP, 2 runs (20 to 44 atoms): 1,407 to 1,869 s each on 32 vCPUs (AMD EPYC).", "a search of a guest's sites and forms on the learned potential PET-MAD (240 atoms): 129 s on 16 vCPUs (AMD EPYC).", "r²SCAN runs of the wide cell without a guest, in VASP, 2 runs (240 atoms): 975 to 3,618 s each on 32 vCPUs (AMD EPYC).", "r²SCAN relaxation and single point of a guest at one site, in VASP, 5 runs (240 atoms): 2,258 to 4,520 s each on 32 vCPUs (AMD EPYC, Intel Xeon).", "HSE06 single points on r²SCAN's structures, in VASP, 3 runs (240 atoms): 4,916 to 6,431 s each on 32 vCPUs (AMD EPYC).", "PBEsol search for the perfect crystal's volume, in VASP (2 atoms): 22 s on 16 vCPUs (Intel Xeon).", "PBEsol single points on r²SCAN's structures, in VASP, 3 runs (240 atoms): 269 to 641 s each on 32 vCPUs (AMD EPYC, Intel Xeon)."]}